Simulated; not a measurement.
{"material": "P4/mmm TiAlN₂(001) [rock salt (100)] on P6₃/m Si₃N₄(10-10)", "family": "metals on semiconductors and insulators", "design": {"substrate": "Si3N4", "film": "TiAlN2", "fit": 1}, "method": "One abrupt interface between two stoichiometric slabs in vacuum, at 0 K, with the film strained to the substrate. Indices are on the axes of each space group's standard setting. Each crystal was relaxed beforehand in r²SCAN+rVV10 in VASP. The learned potential PET-MAD ranked its faces and endings, and with D3 chose the arrangement, and but for magnetic metals and some other magnets set the film's thinning and inner displacements and each slab's far face, which DFT holds as they are. r²SCAN+rVV10 in our DFT code (PAW, 480 eV, dipole correction) relaxed up to 6 Å on each side of the interface, and the same atoms of each slab alone, for up to three pairs of endings. The values are those of the pair with the highest work of separation less the cost of its two cuts, which is the potential's less what the bare slabs gain in DFT. Band edges are those of the unstrained bulk crystals in HSE06, plus any spin–orbit shift from r²SCAN in VASP, lined up by the atoms' potentials in each slab's middle, and followed to the interface along any field there.", "check_against_measurements": {"summary": "The barriers were compared with published measurements on 249 pairs, whatever face was measured and with a pair's two barriers related by its measured gap, and were 0.45 eV off for electrons and 0.53 for holes (root mean square), with the largest misses on wide gaps. Their differences between two substrates under one metal beat predicting none, though for electrons only narrowly without the gaps of over 5 eV, but those between two metals on one substrate didn't: they were 0.44 eV off against 0.38, though 70% of those measured at 0.2 eV or more had the right sign. The works were compared with those of 62 pairs, mostly from liquid drops on ceramics or glass and then raised by 28% (the median by which the solid metals' calculated surface energies exceed their liquids' measured surface tensions), and were 0.76 J/m² too high on average, most of all on nitrides, SiC and diamond, and their differences were worse than predicting none (1.04 against 0.54 J/m²). The dipole is unchecked. Where two metals' barriers were calculated to differ by 0.65 eV or more, the measured difference was typically a third of that, so a ranking of metals is the calculation's, and may not hold in real contacts. The 25 electron barriers that were calculated at 0.6 eV or less, with 1.5 eV or more for holes, were 0.5 eV too low on average. About a fifth of the library was added after this comparison: most of its magnets, ordered alloys and semimetals, every crystal of over 24 atoms, and those with Pr, Nd or a noble gas. Eleven electron barriers with those metals, seven of them Cr's, were then 0.77 eV off, or 0.43 without Cr on BN, which was 2.2 eV too low. Three more were stopped unfinished.", "properties": {"electron barrier": {"bar": "missed, with an error in a change of substrate of 0.63 eV, against a bar of 0.40 and 1.31 for predicting no change", "least_change_taken_as_resolved": "0.65 eV"}, "hole barrier": {"bar": "missed, with an error in a change of substrate of 0.80 eV, against a bar of 0.40 and 1.71 for predicting no change", "least_change_taken_as_resolved": "0.8 eV"}}, "failed": {"a barrier's change between two metals on one substrate": "an error of 0.44 eV, against a bar of 0.40 and 0.38 for predicting no change", "work of separation": "an error in a change of 1.04 J/m², against a bar of 0.45 and 0.54 for predicting no change"}}, "known_limit": "Against measurements of liquid metals on crystals with a gap, this method's works of separation did worse than predicting no change. They are those of ideal, clean faces, and can be many times the measured ones, above all on diamond, SiC and nitrides.", "warnings": ["Under this face, TiAlN₂'s ordered cell has planes with unlike shares of Al and Ti, where a random alloy's are alike. So its bare levels and the values belong to this ordering and ending, and needn't be the alloy's.", "TiAlN₂ is a small ordered cell, which stands for a crystal whose mixed atoms are usually disordered.", "Nothing tests how far the two crystals would react in time, or whether this interface could be grown. Other faces, endings or oxygen contents can give very different values."], "caution": "Some of these results are doubtful; see the notes after them.", "substrate": {"formula": "Si3N4", "space_group": "P6_3/m", "lattice_lengths_A": [7.597, 7.597, 2.903], "face": "(10-10)", "cells_in_the_ending": 1, "outer_planes_before_relaxing": "Si, N₃ at 0.6 Å, Si at 1.1 Å, Si at 1.5 Å", "on_the_relaxed_bare_face": "each element's outermost atom lies at a depth of 0.0 Å for N and 0.5 Å for Si", "hse06_gap_eV": 5.79, "r2scan_rvv10_gap_without_spin_orbit_coupling_eV": 4.97, "spin_orbit_coupling_included": false, "bare_ionisation_energy_eV": 8.12, "bare_electron_affinity_eV": 2.33}, "film": {"formula": "TiAlN2", "space_group": "P4/mmm", "lattice_lengths_A": [2.923, 2.923, 4.207], "face": "(001)", "cells_in_the_ending": 1, "outer_planes_before_relaxing": "AlN, TiN at 2.1 Å", "on_the_relaxed_bare_face": "each element's outermost atom lies at a depth of 0.0 Å for N, 0.1 Å for Al and 2.1 Å for Ti", "note": "The lattice lengths are the unstrained crystal's, and the bare levels the strained film's.", "bare_work_function_eV": 2.73}, "fit": "5 cells of TiAlN₂(001) on 2 of Si₃N₄(10-10), with [100] along [0001], in 44.1 Å² and 144 atoms; the film is strained by +4.0% and −0.7% in the plane and −0.9% along its normal", "values": {"electron_barrier_eV": 2.17, "hole_barrier_eV": 3.62, "work_of_separation_J_per_m2": 3.16, "shortest_distance_across_A": 1.67, "interface_dipole_eV": -1.77}, "standard_errors": {}, "definitions": {"electron_barrier_eV": "The substrate's conduction edge less the Fermi level.", "hole_barrier_eV": "The Fermi level less the substrate's valence edge.", "work_of_separation_J_per_m2": "The energy to part the interface into two relaxed slabs, with the film still strained.", "shortest_distance_across_A": "The shortest distance between an atom of the substrate and one of the film.", "interface_dipole_eV": "How far joining raises the film's levels against the substrate's, from where a common vacuum level puts them."}, "search": ["the learned potential PET-MAD, with D3's dispersion, relaxed 32 placings of 2 pairs of endings, and has a work of separation of 3.36 J/m² for this one", "Si₃N₄ ends, before relaxing and in one cell of its face, in Si, N₃ at 0.6 Å, Si at 1.1 Å, Si at 1.5 Å", "TiAlN₂ ends, before relaxing and in one cell of its face, in AlN, TiN at 2.1 Å", "TiAlN₂'s indices are on its ordered cell's axes, and its (001) is the (100) face of its parent rock salt"], "other_endings": ["in the same DFT with TiAlN₂ ending in TiN, AlN at 2.1 Å, which ranks 0.45 J/m² behind: electron barrier 3.03 eV, hole barrier 2.76 eV, dipole −3.63 eV and work of separation 2.70 J/m², with a bare work function of 1.74 eV for TiAlN₂ and N–Si nearest across (its joined cell's furthest atom, of N, moved 0.43 Å; less sure, for states deep in a bare slab's gap)"], "bonding": "shortest distance across 1.67 Å (N–Si, the film's atom first); contacts within 1.17 times their covalent radii and 0.7 Å of both atoms' shortest: N–Si 4.5 per nm² at 1.67–1.78 Å, Al–N 6.8 per nm² at 1.81–2.24 Å", "structure": {"cell_A": [[2.903, 0.0, 0.0], [0.0, 15.194, 0.0], [0.0, 0.0, 44.8]], "symbols": "Si N N N Si Si N N Si Si N N N Si Si N N N Si Si N N Si Si N N N Si Si N N N Si Si N N Si Si N N N Si Si N N N Si Si N N Si Si N N N Si Si N N N Si Si N N Si Si N N N Si Si N N N Si Si N N Si Si N N N Si Ti N Al N Ti N Al N Ti N Al N Ti N Al N Ti N Al N Ti N Al N Ti N Al N Ti N Al N Ti N Al N Ti N Al N Ti N Al N Ti N Al N Ti N Al N Ti N Al N Ti N Al N", "substrate_atoms": 84, "positions_from_the_learned_potential_A": [[0.72, 7.37, 7.41], [2.18, 3.79, 7.23], [2.18, 6.57, 7.34], [0.73, 1.39, 7.53], [2.18, 2.33, 7.93], [2.18, 5.01, 8.3], [0.73, 5.27, 9.25], [2.18, 2.35, 9.69], [0.73, 2.41, 10.63], [0.72, 5.4, 10.99], [2.18, 6.23, 11.43], [0.73, 1.01, 11.65], [0.73, 3.8, 11.66], [2.18, 0.22, 12.14], [0.73, 3.58, 13.38], [2.18, 7.6, 13.86], [2.18, 2.78, 13.88], [0.73, 5.17, 14.08], [2.18, 6.0, 14.53], [2.18, 1.38, 14.9], [0.73, 1.41, 15.85], [2.18, 6.19, 16.25], [0.73, 6.22, 17.2], [0.73, 1.59, 17.57], [2.18, 2.43, 18.02], [0.73, 4.82, 18.22], [0.73, 0.0, 18.24], [2.18, 4.01, 18.72], [0.73, 7.38, 19.96], [2.18, 3.76, 20.41], [2.18, 6.57, 20.39], [0.73, 1.37, 20.62], [2.18, 2.17, 21.04], [2.18, 5.17, 21.35], [0.72, 5.22, 22.26], [2.18, 2.26, 22.78], [0.73, 2.53, 23.66], [0.72, 5.47, 23.92], [2.18, 6.34, 24.34], [0.73, 1.46, 25.13], [0.72, 3.94, 24.58], [2.18, 0.47, 25.49], [0.72, 14.96, 7.41], [2.18, 11.39, 7.23], [2.18, 14.16, 7.34], [0.73, 8.99, 7.53], [2.18, 9.93, 7.93], [2.18, 12.61, 8.3], [0.73, 12.87, 9.25], [2.18, 9.95, 9.69], [0.73, 10.01, 10.63], [0.72, 13.0, 10.99], [2.18, 13.83, 11.43], [0.73, 8.61, 11.65], [0.73, 11.4, 11.66], [2.18, 7.81, 12.14], [0.73, 11.18, 13.38], [2.18, 15.19, 13.86], [2.18, 10.37, 13.88], [0.73, 12.77, 14.08], [2.18, 13.6, 14.53], [2.18, 8.97, 14.9], [0.73, 9.0, 15.85], [2.18, 13.79, 16.25], [0.73, 13.82, 17.2], [0.73, 9.19, 17.57], [2.18, 10.03, 18.02], [0.73, 12.42, 18.22], [0.73, 7.6, 18.24], [2.18, 11.61, 18.72], [0.73, 14.98, 19.96], [2.18, 11.39, 20.5], [2.18, 14.18, 20.48], [0.73, 8.93, 20.8], [2.18, 9.8, 21.24], [2.18, 12.8, 21.52], [0.73, 12.87, 22.49], [2.18, 9.98, 23.05], [0.73, 10.19, 24.01], [0.73, 13.17, 24.21], [2.18, 14.15, 24.61], [0.73, 8.66, 25.21], [0.73, 11.61, 24.98], [2.18, 7.69, 25.34], [2.18, 0.87, 37.54], [0.73, 2.39, 37.57], [0.73, 2.39, 35.55], [2.18, 0.87, 35.55], [2.18, 0.87, 33.49], [0.73, 2.39, 33.49], [0.73, 2.37, 31.39], [2.18, 0.88, 31.39], [2.18, 0.9, 29.24], [0.73, 2.37, 29.35], [0.73, 3.3, 26.25], [2.18, 0.3, 27.17], [2.18, 13.03, 37.54], [0.73, 14.55, 37.57], [0.73, 14.55, 35.55], [2.18, 13.03, 35.55], [2.18, 13.03, 33.49], [0.73, 14.55, 33.49], [0.73, 14.57, 31.4], [2.18, 13.04, 31.49], [2.18, 12.9, 29.44], [0.73, 14.49, 29.43], [0.73, 14.24, 27.52], [2.18, 12.86, 27.4], [2.18, 9.99, 37.54], [0.73, 11.51, 37.57], [0.73, 11.51, 35.55], [2.18, 9.99, 35.55], [2.18, 9.99, 33.49], [0.73, 11.51, 33.49], [0.73, 11.51, 31.51], [2.18, 9.95, 31.48], [2.18, 10.06, 29.42], [0.73, 11.49, 29.57], [0.73, 11.54, 26.88], [2.18, 10.09, 27.33], [2.18, 6.95, 37.54], [0.73, 8.47, 37.57], [0.73, 8.47, 35.55], [2.18, 6.95, 35.55], [2.18, 6.95, 33.49], [0.73, 8.47, 33.49], [0.73, 8.49, 31.45], [2.18, 6.96, 31.4], [2.18, 7.05, 29.39], [0.73, 8.53, 29.35], [0.73, 8.84, 27.33], [2.18, 7.11, 27.05], [2.18, 3.91, 37.54], [0.73, 5.43, 37.57], [0.73, 5.43, 35.55], [2.18, 3.91, 35.55], [2.18, 3.91, 33.49], [0.73, 5.43, 33.49], [0.73, 5.41, 31.37], [2.18, 3.93, 31.38], [2.18, 3.82, 29.29], [0.73, 5.48, 29.29], [0.73, 5.65, 27.38], [2.18, 4.19, 27.11]], "relaxed_positions_A": [[0.72, 7.37, 7.41], [2.18, 3.79, 7.23], [2.18, 6.57, 7.34], [0.73, 1.39, 7.53], [2.18, 2.33, 7.93], [2.18, 5.01, 8.3], [0.73, 5.27, 9.25], [2.18, 2.35, 9.69], [0.73, 2.41, 10.63], [0.72, 5.4, 10.99], [2.18, 6.23, 11.43], [0.73, 1.01, 11.65], [0.73, 3.8, 11.66], [2.18, 0.22, 12.14], [0.73, 3.58, 13.38], [2.18, 7.6, 13.86], [2.18, 2.78, 13.88], [0.73, 5.17, 14.08], [2.18, 6.0, 14.53], [2.18, 1.38, 14.9], [0.73, 1.41, 15.85], [2.18, 6.19, 16.25], [0.73, 6.22, 17.2], [0.73, 1.59, 17.57], [2.18, 2.43, 18.02], [0.73, 4.82, 18.22], [0.73, 0.0, 18.24], [2.18, 4.01, 18.72], [0.73, 7.38, 19.96], [2.18, 3.77, 20.41], [2.18, 6.57, 20.38], [0.73, 1.37, 20.61], [2.18, 2.18, 21.05], [2.18, 5.18, 21.37], [0.73, 5.22, 22.27], [2.18, 2.28, 22.78], [0.73, 2.51, 23.69], [0.73, 5.47, 23.95], [2.18, 6.34, 24.35], [0.73, 1.43, 25.11], [0.73, 3.92, 24.59], [2.18, 0.45, 25.5], [0.72, 14.96, 7.41], [2.18, 11.39, 7.23], [2.18, 14.16, 7.34], [0.73, 8.99, 7.53], [2.18, 9.93, 7.93], [2.18, 12.61, 8.3], [0.73, 12.87, 9.25], [2.18, 9.95, 9.69], [0.73, 10.01, 10.63], [0.72, 13.0, 10.99], [2.18, 13.83, 11.43], [0.73, 8.61, 11.65], [0.73, 11.4, 11.66], [2.18, 7.81, 12.14], [0.73, 11.18, 13.38], [2.18, 15.19, 13.86], [2.18, 10.37, 13.88], [0.73, 12.77, 14.08], [2.18, 13.6, 14.53], [2.18, 8.97, 14.9], [0.73, 9.0, 15.85], [2.18, 13.79, 16.25], [0.73, 13.82, 17.2], [0.73, 9.19, 17.57], [2.18, 10.03, 18.02], [0.73, 12.42, 18.22], [0.73, 7.6, 18.24], [2.18, 11.61, 18.72], [0.73, 14.98, 19.96], [2.18, 11.38, 20.49], [2.18, 14.17, 20.46], [0.73, 8.94, 20.78], [2.18, 9.8, 21.25], [2.18, 12.79, 21.52], [0.73, 12.86, 22.48], [2.18, 9.98, 23.02], [0.72, 10.18, 24.02], [0.73, 13.15, 24.22], [2.18, 14.13, 24.6], [0.73, 8.67, 25.16], [0.73, 11.59, 24.97], [2.18, 7.7, 25.37], [2.17, 0.89, 37.61], [0.72, 2.41, 37.64], [0.73, 2.41, 35.62], [2.18, 0.89, 35.62], [2.18, 0.89, 33.56], [0.73, 2.41, 33.56], [0.73, 2.38, 31.45], [2.18, 0.9, 31.44], [2.18, 0.94, 29.27], [0.73, 2.38, 29.37], [0.73, 3.34, 26.3], [2.18, 0.29, 27.16], [2.17, 13.04, 37.61], [0.72, 14.56, 37.64], [0.73, 14.56, 35.62], [2.18, 13.04, 35.62], [2.18, 13.04, 33.56], [0.73, 14.56, 33.56], [0.73, 14.59, 31.45], [2.18, 13.05, 31.54], [2.18, 12.9, 29.49], [0.73, 14.5, 29.47], [0.73, 14.24, 27.55], [2.18, 12.84, 27.41], [2.17, 10.0, 37.61], [0.72, 11.52, 37.64], [0.73, 11.52, 35.62], [2.18, 10.0, 35.62], [2.18, 10.0, 33.56], [0.73, 11.52, 33.56], [0.73, 11.53, 31.57], [2.18, 9.96, 31.54], [2.18, 10.07, 29.48], [0.73, 11.5, 29.62], [0.73, 11.55, 26.91], [2.18, 10.1, 27.34], [2.17, 6.96, 37.61], [0.72, 8.48, 37.64], [0.73, 8.48, 35.62], [2.18, 6.96, 35.62], [2.18, 6.96, 33.56], [0.73, 8.48, 33.56], [0.73, 8.5, 31.52], [2.18, 6.98, 31.47], [2.18, 7.08, 29.42], [0.73, 8.55, 29.38], [0.73, 8.87, 27.4], [2.18, 7.12, 27.05], [2.17, 3.93, 37.61], [0.72, 5.45, 37.64], [0.73, 5.45, 35.62], [2.18, 3.93, 35.62], [2.18, 3.93, 33.56], [0.73, 5.45, 33.56], [0.73, 5.42, 31.42], [2.18, 3.94, 31.44], [2.18, 3.83, 29.33], [0.73, 5.5, 29.33], [0.73, 5.67, 27.45], [2.18, 4.2, 27.13]], "largest_force_eV_per_A": 0.015}, "notes_on_the_results": {"warnings": ["Alone, the slab of Si₃N₄ has states deep in its gap, as a face that isn't fully reconstructed does. Its bare levels, the dipole and the work may therefore be far from a real surface's, and so may the line-up where the crystals hardly bond.", "The joined cell has rearranged, moving an atom of Al in TiAlN₂ by 1.4 Å, and another search could end elsewhere.", "The crystals have begun to react or mix, and the values include that. These atoms have lost at least half of their shortest bonds to their own crystal, and are bonded to the other: 1 Al of TiAlN₂ (from N to N)."]}, "run_times": ["structure search with the learned potential PET-MAD and D3 (144 atoms): 413 s on 16 vCPUs (AMD EPYC).", "r²SCAN+rVV10 potentials and edges of a bulk crystal in our DFT code (14 atoms): 7 s on 16 vCPUs (AMD EPYC).", "HSE06 band edges of a bulk crystal in our DFT code (14 atoms): 12 s on 16 vCPUs (AMD EPYC).", "r²SCAN+rVV10 relaxation of a slab in our DFT code, 5 runs (60 to 144 atoms): 40 to 687 s each on 16 vCPUs (AMD EPYC, Intel Xeon).", "r²SCAN+rVV10 single point of a slab in our DFT code, 5 runs (60 to 144 atoms): 16 to 224 s each on 16 vCPUs (AMD EPYC)."]}